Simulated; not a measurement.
{"formula": "SrAs2O4", "space_group": "C2/m", "property": "orbital make-up of the electronic states", "method": {"name": "r²SCAN+rVV10, with Löwdin's projections of the states", "program": "our DFT code", "known_error": "In our tests on 61 crystals, our DFT code and VASP agreed within 0.05 eV on a centre and 1 point on a share nine times in ten, but another choice of orbitals often changes a share by 10 to 60% of itself, and typically moves a centre by 0.1 eV, or by 0.3 for an early metal's d and 0.7 for a metal's p."}, "notes": ["Our DFT code projects the states on free atoms' orbitals, made orthogonal by Löwdin's method, and our own script averages over energy, so counts and shares are approximate.", "A shell's centre is the mean energy of the middle 80% of its filled states, over all its element's atoms, and its marks are the means around their 10% and 90% points. Its count includes its share of the bonds, so a formally empty shell has one too.", "What a shell has below the lowest energy that is counted, as in the 2s bands of N, O and F, is left out, so its count can be short.", "Energies are from the valence-band top, and states are counted down to −12 eV, or −17 for As 4s. A shell may have gaps between its marks, so its centre is a mean and needn't be a level. Weight in a distant band can pull a mark far out, and the centre too.", "The shares of the highest filled and the lowest empty state are means over any states that are degenerate with them. Those within 0.3 eV can differ, since a flatter band nearby can outweigh that state.", "The rest of the states lies in shells that aren't named, such as most elements' outer s, or in no orbital, as between the atoms. Most metals' empty p shells aren't projected on, so their neighbours' counts and shares take in part of that weight.", "The empty d shell of Sr is projected on for the shares, and not for the counts.", "The d shell of Sr is wide enough to take in part of the neighbours' states, so its weight in the filled states can be too high.", "The remaining notes are on the crystal's structure and ground state.", "The gap in r²SCAN+rVV10 is typically 20 to 30% too narrow, by our tests."], "caution": "The crystal's structure or ground state is in some doubt; see the notes after the results.", "values": {"filled_shells": {"As 4s": {"electrons_per_atom": 1.4, "centre_eV": -6.99, "lower_mark_eV": -9.9, "upper_mark_eV": -0.4}, "As 4p": {"electrons_per_atom": 1.7, "centre_eV": -3.51, "lower_mark_eV": -6.0, "upper_mark_eV": -0.5}, "O 2p": {"electrons_per_atom": 5.0, "centre_eV": -2.77, "lower_mark_eV": -6.5, "upper_mark_eV": -0.8}}, "shares_within_0.3_eV_of_the_valence_band_top_percent": {"O 2p": 65, "As 4p": 16, "As 4s": 15, "Sr 4d": 2, "the rest": 3}, "shares_within_0.3_eV_of_the_conduction_band_bottom_percent": {"As 4p": 57, "O 2p": 15, "Sr 4d": 7, "As 4s": 3, "the rest": 18}, "shares_of_the_highest_filled_state_percent": {"O 2p": 67, "As 4s": 16, "As 4p": 13, "Sr 4d": 1, "the rest": 3}, "shares_of_the_lowest_empty_state_percent": {"As 4p": 52, "O 2p": 14, "Sr 4d": 8, "As 4s": 3, "the rest": 22}}, "structure": {"cell": {"a": 17.894, "b": 4.121, "c": 6.495, "beta": 94.86}, "sites": [["Sr", "4i", 0.2469, 0, 0.249], ["As", "4i", 0.093, 0, 0.7891], ["As", "4i", 0.4069, 0, 0.5669], ["O", "4i", 0.1007, 0, 0.5106], ["O", "4i", 0.1853, 0, 0.8927], ["O", "4i", 0.3139, 0, 0.6198], ["O", "4i", 0.3963, 0, 0.2854]], "relaxed_in": "r²SCAN+rVV10", "starting_structure": "a guess, made by putting other elements into another crystal's structure, and relaxing or resizing it with learned potentials"}, "ground_state": {"method": "r²SCAN+rVV10", "program": "our DFT code", "energy_above_hull_meV_per_atom": 65, "magnetic_order": "none"}, "notes_on_the_results": {"notes": ["The remaining notes are on the crystal's structure and ground state.", "Another structure of this formula, one built by analogy with a form of SrBi₂O₄, in space group C2, lies 52 meV per atom below the crystal."]}, "run_times": {"this_property": ["Our DFT code, r²SCAN+rVV10 single point with density of states, 2 runs (14 atoms, 144 k-points, 1,764-point k-mesh for the density of states): 45 to 50 s each on 16 vCPUs (AMD EPYC).", "Of these, the runs added for the analysis of the shells (methods run: r²SCAN+rVV10) used 13 vCPU-minutes.", "Of these, the runs added for the analysis of the band edges (methods run: r²SCAN+rVV10) used 12 vCPU-minutes.", "A calculation may also rest on runs that weren't added for it."]}}